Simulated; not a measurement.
{"material": "F-43m GaP(100) on P2₁2₁2₁ As₂O₅(100)", "family": "junctions of semiconductors and insulators", "design": {"substrate": "As2O5", "film": "GaP", "fit": 1}, "method": "One abrupt interface between two stoichiometric slabs in vacuum, at 0 K, with the film strained to the substrate. Indices are on the axes of each space group's standard setting. Each crystal was relaxed beforehand in r²SCAN+rVV10 in VASP. The learned potential PET-MAD ranked its faces and endings, and with D3 chose the arrangement, and but for magnetic metals and some other magnets set the film's thinning and inner displacements and each slab's far face, which DFT holds as they are. r²SCAN+rVV10 in our DFT code (PAW, 480 eV, dipole correction) relaxed up to 6 Å on each side of the interface, and the same atoms of each slab alone, for up to three pairs of endings. The values are those of the pair with the highest work of separation less the cost of its two cuts, which is the potential's less what the bare slabs gain in DFT. Band edges are those of the unstrained bulk crystals in HSE06, plus any spin–orbit shift from r²SCAN in VASP, lined up by the atoms' potentials in each slab's middle, and followed to the interface along any field there.", "check_against_measurements": {"summary": "The valence offsets were compared with published measurements on 103 pairs, whatever face was measured, and the conduction offsets on 40, many of them derived from measured gaps. They were 0.91 and 0.93 eV off (root mean square). Half of the valence offsets were within 0.38 eV, but 19 missed by over 1 eV, and the worst by 3.9 eV. Sorted afterwards, those with a face that is said to be made neutral by a partly filled plane, or with a warning of a field, did no better than predicting no change, and those with a gap of over 6 eV were about 1.2 eV off. The work and the dipole are unchecked. About a fifth of the library was added after this comparison: most of its magnets, ordered alloys and semimetals, every crystal of over 24 atoms, and those with Pr, Nd or a noble gas.", "properties": {"valence offset": {"bar": "missed, with a mean error in a change of 0.92 eV, against a bar of 0.35 and 1.76 for predicting no change", "least_change_taken_as_resolved": "0.95 eV"}, "conduction offset": {"bar": "missed, with a mean error in a change of 0.70 eV, against a bar of 0.35 and 1.42 for predicting no change", "least_change_taken_as_resolved": "0.95 eV"}}}, "known_limit": "Our DFT code often warns that a k-mesh, which is shifted off Γ, lacks the crystal's symmetry. For 107 bulk crystals with that warning, the HSE06 gaps were within 0.1 eV of VASP's. Its effect on the slabs is untested.", "warnings": ["Only those faces of As₂O₅ that have small cells were tried, so it may have one of lower energy.", "Nothing tests how far the two crystals would react in time, or whether this interface could be grown. Other faces, endings or oxygen contents can give very different values."], "caution": "Some of these results are doubtful; see the notes after them.", "substrate": {"formula": "As2O5", "space_group": "P2_12_12_1", "lattice_lengths_A": [4.635, 8.477, 8.655], "face": "(100)", "cells_in_the_ending": 1, "outer_planes_before_relaxing": "O, O₂ at 0.8 Å, As₂O at 1.2 Å, O at 1.4 Å (the cut goes through a plane of As₂O₃, and leaves it partly filled, with As₂O₂)", "on_the_relaxed_bare_face": "each element's outermost atom lies at a depth of 0.0 Å for O and 1.2 Å for As", "hse06_gap_eV": 3.79, "r2scan_rvv10_gap_without_spin_orbit_coupling_eV": 2.52, "spin_orbit_coupling_included": true, "bare_ionisation_energy_eV": 9.81, "bare_electron_affinity_eV": 6.02}, "film": {"formula": "GaP", "space_group": "F-43m", "lattice_lengths_A": [5.434, 5.434, 5.434], "face": "(100)", "cells_in_the_ending": 2, "outer_planes_before_relaxing": "Ga, P₂ at 1.4 Å, Ga₂ at 2.7 Å", "on_the_relaxed_bare_face": "each element's outermost atom lies at a depth of 0.0 Å for Ga and 0.2 Å for P", "note": "The lattice lengths are the unstrained crystal's, and the bare levels the strained film's.", "hse06_gap_eV": 2.21, "r2scan_rvv10_gap_without_spin_orbit_coupling_eV": 1.79, "spin_orbit_coupling_included": true, "bare_ionisation_energy_eV": 5.28, "bare_electron_affinity_eV": 3.06}, "fit": "10 cells of GaP(100) on 2 of As₂O₅(100), with [02-1] along [011], in 146.7 Å² and 364 atoms; the film is strained by +0.7% and −1.3% in the plane and +0.4% along its normal", "values": {"valence_offset_eV": 3.83, "conduction_offset_eV": 2.26, "work_of_separation_J_per_m2": 1.64, "shortest_distance_across_A": 1.88, "interface_dipole_eV": -0.7, "alignment": "a broken gap (type III), with the lower conduction edge in As₂O₅ and the higher valence edge in GaP"}, "standard_errors": {"valence_offset_eV": 0.2, "conduction_offset_eV": 0.2, "interface_dipole_eV": 0.2}, "definitions": {"valence_offset_eV": "The film's valence edge less the substrate's.", "conduction_offset_eV": "The film's conduction edge less the substrate's.", "work_of_separation_J_per_m2": "The energy to part the interface into two relaxed slabs, with the film still strained.", "shortest_distance_across_A": "The shortest distance between an atom of the substrate and one of the film.", "interface_dipole_eV": "How far joining raises the film's levels against the substrate's, from where a common vacuum level puts them.", "standard_errors": "Rough allowances for tied endings, a field in a slab, charge in r²SCAN's bands or a semimetal's gap on the k-mesh. They aren't statistical, and leave out the method's own error."}, "search": ["the learned potential PET-MAD, with D3's dispersion, relaxed 96 placings of 6 pairs of endings, and has a work of separation of 1.74 J/m² for this one", "As₂O₅ ends, before relaxing and in one cell of its face, in O, O₂ at 0.8 Å, As₂O at 1.2 Å, O at 1.4 Å (the cut goes through a plane of As₂O₃, and leaves it partly filled, with As₂O₂)", "GaP(100) is made neutral by a partly filled outer plane, and ends, before relaxing and in 2 cells of its face, in Ga, P₂ at 1.4 Å, Ga₂ at 2.7 Å"], "other_endings": ["in the same DFT with As₂O₅ ending in AsO, O₂ at 0.9 Å, AsO₂ at 1.3 Å, AsO₂ at 2.2 Å (the cut goes through a plane of As₂O₃, and leaves it partly filled, with AsO), which ranks 0.14 J/m² behind: valence offset +3.03 eV, conduction offset +1.46 eV, dipole −0.67 eV and work of separation 1.53 J/m², with a bare ionisation energy of 8.98 eV for As₂O₅ and Ga–O nearest across (its joined cell's furthest atom, of Ga, moved 1.94 Å; less sure, for a rearranged joined cell and the start of a reaction or of mixing)", "in the same DFT with GaP ending in P, Ga₂ at 1.4 Å, P₂ at 2.7 Å, which ranks 0.16 J/m² behind: valence offset +3.02 eV, conduction offset +1.44 eV, dipole −0.25 eV and work of separation 1.82 J/m², with a bare ionisation energy of 6.54 eV for GaP and P–O nearest across (its joined cell's furthest atom, of O, moved 1.89 Å; less sure, for a field in a slab, states deep in a bare slab's gap, a rearranged joined cell and the start of a reaction or of mixing)"], "bonding": "shortest distance across 1.88 Å (Ga–O, the film's atom first); contacts within 1.17 times their covalent radii and 0.7 Å of both atoms' shortest: Ga–O 5.5 per nm² at 1.88–1.96 Å", "structure": {"cell_A": [[8.477, 8.655, 0.0], [-8.477, 8.655, 0.0], [0.0, 0.0, 51.84]], "symbols": "O O O As As O O O O As As O O O O O O As As O O O O As As O O O O O O As As O O O O As As O O O O O O As As O O O O As As O O O O O O As As O O O O As As O O O O O O As As O O O O As As O O O O O O As As O O O O As As O O O O O O As As O O O O As As O O O O O O As As O O O O As As O O O O O O As As O O O O As As O O O O O O As As O O O O As As O O O O O O As As O O O O As As O O O O O O As As O O O O As As O O O O O O As As O O O O As As O O O O O O As As O O O O As As O O O O O O As As O O O O As As O O O Ga P P Ga Ga P P Ga Ga P P Ga Ga P P Ga Ga P P Ga Ga P P Ga Ga P P Ga Ga P P Ga Ga P P Ga Ga P P Ga Ga P P Ga Ga P P Ga Ga P P Ga Ga P P Ga Ga P P Ga Ga P P Ga Ga P P Ga Ga P P Ga Ga P P Ga Ga P P Ga Ga P P Ga Ga P P Ga Ga P P Ga Ga P P Ga Ga P P Ga Ga P P Ga Ga P P Ga Ga P P Ga Ga P P Ga Ga P P Ga Ga P P Ga Ga P P Ga Ga P P Ga Ga P P Ga Ga P P Ga", "substrate_atoms": 224, "positions_from_the_learned_potential_A": [[-1.02, 10.87, 6.79], [-6.88, 9.89, 7.69], [-4.13, 9.82, 7.74], [-2.92, 13.67, 8.06], [-0.15, 1.66, 8.03], [1.89, 8.5, 7.89], [8.01, 8.76, 8.76], [-4.19, 12.56, 8.66], [-1.6, 13.29, 9.14], [-4.0, 10.85, 8.97], [1.03, 7.98, 9.39], [4.97, 6.49, 9.02], [0.09, 2.74, 9.36], [-2.4, 10.74, 9.63], [2.28, 6.63, 9.64], [-0.15, 15.47, 9.97], [-5.18, 10.81, 10.25], [-1.33, 11.99, 10.35], [3.88, 6.78, 10.26], [-7.05, 9.05, 10.63], [4.11, 8.43, 10.61], [-0.05, 13.03, 11.23], [-2.7, 12.57, 11.4], [-0.28, 14.68, 11.48], [-5.51, 9.56, 11.5], [-0.95, 10.68, 11.58], [4.02, 5.79, 11.62], [-1.89, 15.09, 11.84], [1.92, 2.17, 12.31], [-4.03, 10.09, 12.42], [0.96, 6.45, 12.52], [-2.95, 13.81, 12.64], [0.28, 1.87, 12.7], [2.69, 8.3, 12.78], [0.04, 0.21, 12.98], [-4.2, 12.78, 13.46], [-1.56, 13.35, 13.67], [-3.96, 11.11, 13.76], [1.29, 7.8, 13.79], [5.16, 6.54, 13.85], [0.18, 2.88, 14.03], [-2.33, 10.83, 14.18], [2.33, 6.5, 14.58], [-0.18, 15.86, 14.73], [-5.16, 10.87, 14.91], [-1.29, 12.13, 14.97], [3.96, 6.78, 15.0], [-6.92, 9.02, 15.09], [4.2, 8.45, 15.3], [-0.04, 13.19, 15.78], [-2.68, 12.61, 15.99], [-0.28, 14.85, 16.08], [-5.53, 9.51, 16.11], [-0.92, 10.77, 16.16], [4.06, 5.78, 16.35], [-1.91, 15.13, 16.5], [1.91, 2.15, 16.89], [-4.06, 10.1, 17.04], [0.92, 6.44, 17.23], [-2.95, 13.84, 17.29], [0.28, 1.87, 17.31], [2.68, 8.29, 17.4], [0.04, 0.21, 17.61], [-4.2, 12.78, 18.1], [-1.56, 13.35, 18.31], [-3.96, 11.11, 18.4], [1.29, 7.8, 18.42], [5.16, 6.54, 18.48], [0.18, 2.88, 18.67], [-2.33, 10.83, 18.82], [2.33, 6.5, 19.21], [-0.18, 15.86, 19.36], [-5.16, 10.87, 19.55], [-1.29, 12.13, 19.6], [3.96, 6.78, 19.63], [-6.92, 9.02, 19.72], [4.2, 8.45, 19.93], [-0.06, 13.2, 20.45], [-2.68, 12.62, 20.66], [-0.3, 14.86, 20.69], [-5.53, 9.5, 20.71], [-0.94, 10.8, 20.86], [4.05, 5.79, 21.0], [-1.92, 15.17, 21.14], [1.91, 2.14, 21.58], [-4.05, 10.09, 21.7], [1.02, 6.38, 21.76], [-2.96, 13.88, 21.89], [0.29, 1.87, 21.99], [2.72, 8.23, 22.0], [0.02, 0.23, 22.32], [-4.13, 12.79, 22.81], [-1.5, 13.42, 22.92], [-3.87, 11.11, 23.0], [1.31, 7.72, 22.95], [5.17, 6.54, 23.16], [0.26, 2.83, 23.44], [-2.23, 10.83, 23.34], [2.34, 6.44, 23.81], [-0.04, 15.87, 24.11], [-4.86, 10.86, 24.35], [-1.17, 12.19, 24.05], [3.95, 6.66, 24.31], [-6.84, 9.05, 24.32], [4.14, 8.28, 24.83], [0.19, 13.12, 24.86], [-2.14, 12.15, 25.46], [0.02, 14.73, 25.37], [-5.54, 9.51, 25.35], [4.15, 5.59, 25.58], [-1.53, 14.99, 25.96], [0.9, 7.08, 26.12], [-1.02, 2.21, 6.79], [1.59, 9.89, 7.69], [4.35, 9.82, 7.74], [-2.92, 5.02, 8.06], [-0.15, 10.32, 8.03], [-6.59, 8.5, 7.89], [-0.46, 8.76, 8.76], [4.28, 12.56, 8.66], [-1.6, 4.63, 9.14], [4.47, 10.85, 8.97], [-7.45, 7.98, 9.39], [-3.51, 6.49, 9.02], [0.09, 11.39, 9.36], [6.08, 10.74, 9.63], [-6.2, 6.63, 9.64], [-0.15, 6.82, 9.97], [3.3, 10.81, 10.25], [-1.33, 3.34, 10.35], [-4.6, 6.78, 10.26], [1.43, 9.05, 10.63], [-4.37, 8.43, 10.61], [-0.05, 4.38, 11.23], [-2.7, 3.91, 11.4], [-0.28, 6.02, 11.48], [2.97, 9.56, 11.5], [-0.95, 2.02, 11.58], [-4.46, 5.79, 11.62], [-1.89, 6.43, 11.84], [1.92, 10.83, 12.31], [4.45, 10.09, 12.42], [0.96, 15.1, 12.52], [-2.95, 5.15, 12.64], [0.28, 10.52, 12.7], [-5.79, 8.3, 12.78], [0.04, 8.86, 12.98], [4.28, 12.78, 13.46], [-1.56, 4.7, 13.67], [4.52, 11.11, 13.76], [-7.19, 7.8, 13.79], [-3.31, 6.54, 13.85], [0.18, 11.54, 14.03], [6.15, 10.83, 14.18], [-6.15, 6.5, 14.58], [-0.18, 7.21, 14.73], [3.31, 10.87, 14.91], [-1.29, 3.48, 14.97], [-4.52, 6.78, 15.0], [1.56, 9.02, 15.09], [-4.28, 8.45, 15.3], [-0.04, 4.53, 15.78], [-2.68, 3.96, 15.99], [-0.28, 6.2, 16.08], [2.95, 9.51, 16.11], [-0.92, 2.11, 16.16], [-4.42, 5.78, 16.35], [-1.91, 6.48, 16.5], [1.91, 10.81, 16.89], [4.42, 10.1, 17.04], [0.92, 15.09, 17.23], [-2.95, 5.18, 17.29], [0.28, 10.53, 17.31], [-5.79, 8.29, 17.4], [0.04, 8.86, 17.61], [4.28, 12.78, 18.1], [-1.56, 4.7, 18.31], [4.52, 11.11, 18.4], [-7.19, 7.8, 18.42], [-3.31, 6.54, 18.48], [0.18, 11.54, 18.67], [6.15, 10.83, 18.82], [-6.15, 6.5, 19.21], [-0.18, 7.21, 19.36], [3.31, 10.87, 19.55], [-1.29, 3.48, 19.6], [-4.52, 6.78, 19.63], [1.56, 9.02, 19.72], [-4.28, 8.45, 19.93], [-0.04, 4.49, 20.44], [-2.66, 3.93, 20.69], [-0.24, 6.16, 20.67], [2.95, 9.49, 20.72], [-0.93, 2.13, 20.89], [-4.4, 5.79, 21.0], [-1.84, 6.43, 21.2], [1.91, 10.78, 21.58], [4.41, 10.09, 21.76], [0.88, 15.09, 21.86], [-2.94, 5.18, 21.93], [0.29, 10.43, 21.91], [-5.79, 8.29, 22.03], [0.08, 8.76, 22.08], [4.29, 12.78, 22.8], [-1.62, 4.7, 23.17], [4.54, 11.11, 23.06], [-7.17, 7.78, 23.02], [-3.3, 6.56, 23.13], [0.18, 11.24, 23.44], [6.15, 10.88, 23.55], [-6.1, 6.49, 23.78], [-0.26, 7.16, 23.78], [3.49, 10.86, 24.36], [-1.15, 3.45, 24.31], [-4.49, 6.66, 24.29], [1.55, 8.99, 24.2], [-4.25, 8.27, 24.89], [-0.31, 4.77, 25.31], [-1.23, 2.53, 25.75], [-0.46, 6.5, 25.31], [2.81, 9.44, 25.31], [-4.36, 5.51, 25.5], [-1.97, 7.01, 25.92], [1.32, 14.95, 26.44], [-6.14, 9.35, 45.05], [1.38, 2.65, 44.92], [6.69, 9.13, 44.92], [3.19, 3.29, 43.46], [-0.2, 1.56, 43.46], [-7.82, 8.49, 42.08], [-1.05, 3.29, 42.08], [5.74, 11.08, 40.71], [0.65, 4.16, 40.72], [1.5, 2.43, 39.36], [6.58, 9.35, 39.36], [-1.89, 5.02, 37.99], [-0.2, 1.56, 37.99], [-7.83, 8.49, 36.64], [-1.05, 3.29, 36.64], [-6.13, 9.35, 35.27], [0.65, 4.16, 35.27], [1.5, 2.43, 33.91], [6.58, 9.35, 33.91], [-1.87, 4.98, 32.54], [-0.2, 1.53, 32.47], [-7.79, 8.49, 31.02], [-1.13, 3.23, 31.14], [5.67, 10.93, 29.7], [7.31, 7.7, 29.73], [1.61, 2.6, 28.17], [6.33, 9.25, 28.22], [-0.48, 1.95, 27.37], [-1.05, 7.62, 45.05], [-2.01, 9.57, 44.92], [-5.17, 7.4, 44.92], [-0.2, 10.22, 43.46], [-3.59, 8.48, 43.46], [-2.74, 6.75, 42.08], [-4.44, 10.22, 42.08], [-6.13, 9.35, 40.71], [-2.74, 11.08, 40.72], [-1.89, 9.35, 39.36], [-5.28, 7.62, 39.36], [3.19, 3.29, 37.99], [-3.59, 8.49, 37.99], [-2.74, 6.75, 36.64], [-4.44, 10.22, 36.64], [-1.05, 7.62, 35.27], [-2.74, 11.08, 35.27], [-1.89, 9.35, 33.91], [-5.28, 7.62, 33.91], [-5.25, 11.91, 32.48], [-3.62, 8.51, 32.51], [-2.77, 6.71, 31.27], [-4.41, 10.21, 31.03], [-6.13, 9.45, 29.55], [-4.49, 5.78, 29.94], [-1.32, 9.42, 28.41], [-4.84, 7.51, 28.31], [-2.65, 7.89, 27.45], [0.64, 12.81, 45.05], [-0.32, 14.76, 44.92], [-3.48, 12.59, 44.92], [1.49, 15.41, 43.46], [-1.9, 13.68, 43.46], [-1.04, 11.95, 42.08], [5.73, 6.75, 42.08], [4.04, 5.89, 40.71], [7.43, 7.62, 40.72], [-0.2, 14.54, 39.36], [-3.59, 12.81, 39.36], [4.89, 8.49, 37.99], [-1.89, 13.68, 37.99], [-1.05, 11.95, 36.64], [5.74, 6.75, 36.64], [0.65, 12.81, 35.27], [7.43, 7.62, 35.27], [-0.2, 14.54, 33.91], [-3.59, 12.81, 33.91], [4.87, 8.54, 32.59], [-1.9, 13.68, 32.53], [-1.06, 11.84, 31.29], [5.73, 6.86, 31.28], [4.1, 6.04, 29.82], [-2.56, 10.97, 29.69], [-0.8, 14.21, 28.74], [-2.78, 13.23, 28.65], [-2.76, 13.64, 26.38], [5.73, 11.08, 45.05], [-3.71, 4.38, 44.92], [1.61, 10.86, 44.92], [-1.9, 5.02, 43.46], [3.19, 11.95, 43.46], [4.05, 10.22, 42.08], [2.34, 13.68, 42.08], [0.65, 12.81, 40.71], [-4.44, 5.89, 40.72], [-3.59, 4.16, 39.36], [1.5, 11.08, 39.36], [1.5, 15.41, 37.99], [3.19, 11.95, 37.99], [4.04, 10.22, 36.64], [2.34, 13.68, 36.64], [5.74, 11.08, 35.27], [-4.44, 5.89, 35.27], [-3.59, 4.16, 33.91], [1.5, 11.08, 33.91], [1.45, 15.51, 32.55], [3.17, 11.99, 32.53], [4.03, 10.24, 31.22], [2.23, 13.75, 31.3], [0.61, 12.75, 29.94], [2.41, 9.37, 29.76], [3.8, 12.49, 28.44], [1.89, 11.36, 28.54], [-5.47, 5.63, 27.01], [4.03, 5.89, 45.05], [3.08, 7.84, 44.92], [-0.09, 5.67, 44.92], [4.88, 8.48, 43.46], [1.49, 6.75, 43.46], [2.35, 5.02, 42.08], [0.64, 8.49, 42.08], [-1.04, 7.62, 40.71], [2.35, 9.35, 40.72], [3.19, 7.62, 39.36], [-0.2, 5.89, 39.36], [-0.2, 10.22, 37.99], [1.5, 6.75, 37.99], [2.34, 5.02, 36.64], [0.65, 8.49, 36.64], [4.04, 5.89, 35.27], [2.34, 9.35, 35.27], [3.19, 7.62, 33.91], [-0.2, 5.89, 33.91], [-0.17, 10.16, 32.58], [1.54, 6.7, 32.51], [2.41, 4.97, 31.12], [0.75, 8.5, 31.22], [-1.0, 7.6, 29.99], [0.64, 4.06, 29.81], [3.29, 7.67, 28.35], [-0.52, 5.71, 28.65], [1.29, 6.74, 27.91]], "relaxed_positions_A": [[-1.02, 10.87, 6.79], [-6.88, 9.89, 7.69], [-4.13, 9.82, 7.74], [-2.92, 13.67, 8.06], [-0.15, 1.66, 8.03], [1.89, 8.5, 7.89], [8.01, 8.76, 8.76], [-4.19, 12.56, 8.66], [-1.6, 13.29, 9.14], [-4.0, 10.85, 8.97], [1.03, 7.98, 9.39], [4.97, 6.49, 9.02], [0.09, 2.74, 9.36], [-2.4, 10.74, 9.63], [2.28, 6.63, 9.64], [-0.15, 15.47, 9.97], [-5.18, 10.81, 10.25], [-1.33, 11.99, 10.35], [3.88, 6.78, 10.26], [-7.05, 9.05, 10.63], [4.11, 8.43, 10.61], [-0.05, 13.03, 11.23], [-2.7, 12.57, 11.4], [-0.28, 14.68, 11.48], [-5.51, 9.56, 11.5], [-0.95, 10.68, 11.58], [4.02, 5.79, 11.62], [-1.89, 15.09, 11.84], [1.92, 2.17, 12.31], [-4.03, 10.09, 12.42], [0.96, 6.45, 12.52], [-2.95, 13.81, 12.64], [0.28, 1.87, 12.7], [2.69, 8.3, 12.78], [0.04, 0.21, 12.98], [-4.2, 12.78, 13.46], [-1.56, 13.35, 13.67], [-3.96, 11.11, 13.76], [1.29, 7.8, 13.79], [5.16, 6.54, 13.85], [0.18, 2.88, 14.03], [-2.33, 10.83, 14.18], [2.33, 6.5, 14.58], [-0.18, 15.86, 14.73], [-5.16, 10.87, 14.91], [-1.29, 12.13, 14.97], [3.96, 6.78, 15.0], [-6.92, 9.02, 15.09], [4.2, 8.45, 15.3], [-0.04, 13.19, 15.78], [-2.68, 12.61, 15.99], [-0.28, 14.85, 16.08], [-5.53, 9.51, 16.11], [-0.92, 10.77, 16.16], [4.06, 5.78, 16.35], [-1.91, 15.13, 16.5], [1.91, 2.15, 16.89], [-4.06, 10.1, 17.04], [0.92, 6.44, 17.23], [-2.95, 13.84, 17.29], [0.28, 1.87, 17.31], [2.68, 8.29, 17.4], [0.04, 0.21, 17.61], [-4.2, 12.78, 18.1], [-1.56, 13.35, 18.31], [-3.96, 11.11, 18.4], [1.29, 7.8, 18.42], [5.16, 6.54, 18.48], [0.18, 2.88, 18.67], [-2.33, 10.83, 18.82], [2.33, 6.5, 19.21], [-0.18, 15.86, 19.36], [-5.16, 10.87, 19.55], [-1.29, 12.13, 19.6], [3.96, 6.78, 19.63], [-6.92, 9.02, 19.72], [4.2, 8.45, 19.93], [-0.06, 13.2, 20.41], [-2.68, 12.62, 20.63], [-0.3, 14.86, 20.7], [-5.54, 9.5, 20.74], [-0.92, 10.8, 20.83], [4.03, 5.75, 20.96], [-1.94, 15.15, 21.1], [1.92, 2.15, 21.56], [-4.07, 10.09, 21.7], [0.98, 6.36, 21.78], [-2.98, 13.86, 21.89], [0.3, 1.88, 21.99], [2.7, 8.22, 21.98], [0.03, 0.24, 22.31], [-4.13, 12.76, 22.79], [-1.51, 13.42, 22.87], [-3.87, 11.09, 23.02], [1.29, 7.71, 22.98], [5.13, 6.52, 23.11], [0.28, 2.88, 23.4], [-2.22, 10.83, 23.31], [2.33, 6.44, 23.8], [-0.07, 15.84, 24.07], [-4.86, 10.85, 24.36], [-1.18, 12.21, 24.05], [3.94, 6.63, 24.31], [-6.85, 9.03, 24.34], [4.16, 8.26, 24.78], [0.17, 13.13, 24.83], [-2.19, 12.15, 25.41], [-0.04, 14.75, 25.4], [-5.53, 9.47, 25.37], [4.13, 5.53, 25.55], [-1.65, 15.0, 25.8], [0.91, 7.18, 26.15], [-1.02, 2.21, 6.79], [1.59, 9.89, 7.69], [4.35, 9.82, 7.74], [-2.92, 5.02, 8.06], [-0.15, 10.32, 8.03], [-6.59, 8.5, 7.89], [-0.46, 8.76, 8.76], [4.28, 12.56, 8.66], [-1.6, 4.63, 9.14], [4.47, 10.85, 8.97], [-7.45, 7.98, 9.39], [-3.51, 6.49, 9.02], [0.09, 11.39, 9.36], [6.08, 10.74, 9.63], [-6.2, 6.63, 9.64], [-0.15, 6.82, 9.97], [3.3, 10.81, 10.25], [-1.33, 3.34, 10.35], [-4.6, 6.78, 10.26], [1.43, 9.05, 10.63], [-4.37, 8.43, 10.61], [-0.05, 4.38, 11.23], [-2.7, 3.91, 11.4], [-0.28, 6.02, 11.48], [2.97, 9.56, 11.5], [-0.95, 2.02, 11.58], [-4.46, 5.79, 11.62], [-1.89, 6.43, 11.84], [1.92, 10.83, 12.31], [4.45, 10.09, 12.42], [0.96, 15.1, 12.52], [-2.95, 5.15, 12.64], [0.28, 10.52, 12.7], [-5.79, 8.3, 12.78], [0.04, 8.86, 12.98], [4.28, 12.78, 13.46], [-1.56, 4.7, 13.67], [4.52, 11.11, 13.76], [-7.19, 7.8, 13.79], [-3.31, 6.54, 13.85], [0.18, 11.54, 14.03], [6.15, 10.83, 14.18], [-6.15, 6.5, 14.58], [-0.18, 7.21, 14.73], [3.31, 10.87, 14.91], [-1.29, 3.48, 14.97], [-4.52, 6.78, 15.0], [1.56, 9.02, 15.09], [-4.28, 8.45, 15.3], [-0.04, 4.53, 15.78], [-2.68, 3.96, 15.99], [-0.28, 6.2, 16.08], [2.95, 9.51, 16.11], [-0.92, 2.11, 16.16], [-4.42, 5.78, 16.35], [-1.91, 6.48, 16.5], [1.91, 10.81, 16.89], [4.42, 10.1, 17.04], [0.92, 15.09, 17.23], [-2.95, 5.18, 17.29], [0.28, 10.53, 17.31], [-5.79, 8.29, 17.4], [0.04, 8.86, 17.61], [4.28, 12.78, 18.1], [-1.56, 4.7, 18.31], [4.52, 11.11, 18.4], [-7.19, 7.8, 18.42], [-3.31, 6.54, 18.48], [0.18, 11.54, 18.67], [6.15, 10.83, 18.82], [-6.15, 6.5, 19.21], [-0.18, 7.21, 19.36], [3.31, 10.87, 19.55], [-1.29, 3.48, 19.6], [-4.52, 6.78, 19.63], [1.56, 9.02, 19.72], [-4.28, 8.45, 19.93], [-0.04, 4.52, 20.41], [-2.65, 3.94, 20.68], [-0.27, 6.18, 20.68], [2.95, 9.49, 20.75], [-0.89, 2.14, 20.86], [-4.41, 5.75, 20.96], [-1.87, 6.44, 21.17], [1.91, 10.78, 21.56], [4.4, 10.09, 21.74], [0.89, 15.12, 21.83], [-2.96, 5.17, 21.94], [0.28, 10.43, 21.92], [-5.8, 8.3, 22.03], [0.06, 8.78, 22.07], [4.28, 12.76, 22.76], [-1.64, 4.73, 23.14], [4.57, 11.1, 23.07], [-7.19, 7.78, 23.06], [-3.33, 6.57, 23.08], [0.18, 11.26, 23.42], [6.2, 10.9, 23.48], [-6.11, 6.5, 23.75], [-0.25, 7.17, 23.8], [3.55, 10.83, 24.4], [-1.12, 3.5, 24.31], [-4.5, 6.65, 24.28], [1.58, 9.02, 24.17], [-4.25, 8.26, 24.84], [-0.22, 4.81, 25.22], [-1.24, 2.58, 25.73], [-0.43, 6.53, 25.37], [2.84, 9.4, 25.34], [-4.39, 5.49, 25.46], [-1.98, 6.97, 25.87], [1.3, 15.04, 26.37], [-6.13, 9.31, 44.98], [1.39, 2.61, 44.85], [6.7, 9.09, 44.85], [3.2, 3.26, 43.39], [-0.19, 1.53, 43.39], [-7.81, 8.45, 42.01], [-1.04, 3.26, 42.01], [5.75, 11.05, 40.64], [0.66, 4.12, 40.65], [1.51, 2.39, 39.29], [6.59, 9.32, 39.29], [-1.88, 4.99, 37.92], [-0.19, 1.53, 37.92], [-7.82, 8.45, 36.57], [-1.04, 3.26, 36.57], [-6.12, 9.32, 35.19], [0.66, 4.12, 35.19], [1.51, 2.39, 33.84], [6.59, 9.32, 33.84], [-1.87, 4.96, 32.47], [-0.19, 1.49, 32.42], [-7.79, 8.45, 30.96], [-1.09, 3.21, 31.08], [5.74, 10.85, 29.69], [7.36, 7.61, 29.65], [1.64, 2.55, 28.1], [6.35, 9.22, 28.13], [-0.45, 1.91, 27.36], [-1.04, 7.58, 44.98], [-2.0, 9.54, 44.85], [-5.16, 7.36, 44.85], [-0.19, 10.18, 43.39], [-3.58, 8.45, 43.39], [-2.73, 6.72, 42.01], [-4.43, 10.18, 42.01], [-6.12, 9.32, 40.64], [-2.73, 11.05, 40.65], [-1.88, 9.32, 39.29], [-5.27, 7.59, 39.29], [3.2, 3.26, 37.92], [-3.58, 8.45, 37.92], [-2.73, 6.72, 36.57], [-4.43, 10.18, 36.57], [-1.04, 7.58, 35.19], [-2.73, 11.05, 35.19], [-1.88, 9.32, 33.84], [-5.27, 7.59, 33.84], [-5.25, 11.88, 32.43], [-3.6, 8.45, 32.43], [-2.74, 6.67, 31.14], [-4.4, 10.18, 30.96], [-6.14, 9.41, 29.53], [-4.46, 5.71, 29.85], [-1.32, 9.41, 28.3], [-4.88, 7.49, 28.25], [-2.72, 7.9, 27.39], [0.65, 12.78, 44.98], [-0.31, 14.73, 44.85], [-3.47, 12.56, 44.85], [1.5, 15.37, 43.39], [-1.89, 13.64, 43.39], [-1.03, 11.91, 42.01], [5.74, 6.72, 42.01], [4.05, 5.86, 40.64], [7.44, 7.59, 40.65], [-0.19, 14.51, 39.29], [-3.58, 12.78, 39.29], [4.9, 8.45, 37.92], [-1.88, 13.64, 37.92], [-1.04, 11.91, 36.57], [5.75, 6.72, 36.57], [0.66, 12.78, 35.19], [7.44, 7.58, 35.19], [-0.19, 14.51, 33.84], [-3.58, 12.78, 33.84], [4.88, 8.49, 32.51], [-1.88, 13.64, 32.46], [-1.02, 11.82, 31.21], [5.76, 6.81, 31.2], [4.1, 6.0, 29.78], [-2.54, 10.93, 29.66], [-0.77, 14.15, 28.58], [-2.79, 13.18, 28.65], [-2.78, 13.63, 26.43], [5.74, 11.05, 44.98], [-3.7, 4.34, 44.85], [1.62, 10.83, 44.85], [-1.89, 4.99, 43.39], [3.2, 11.91, 43.39], [4.06, 10.18, 42.01], [2.35, 13.64, 42.01], [0.66, 12.78, 40.64], [-4.43, 5.85, 40.65], [-3.58, 4.12, 39.29], [1.51, 11.05, 39.29], [1.51, 15.37, 37.92], [3.2, 11.91, 37.92], [4.05, 10.18, 36.57], [2.35, 13.64, 36.57], [5.75, 11.05, 35.19], [-4.43, 5.85, 35.19], [-3.58, 4.12, 33.84], [1.51, 11.05, 33.84], [1.47, 15.45, 32.48], [3.18, 11.95, 32.47], [4.03, 10.2, 31.14], [2.26, 13.71, 31.2], [0.63, 12.72, 29.84], [2.38, 9.37, 29.68], [3.84, 12.43, 28.31], [1.9, 11.34, 28.4], [-5.5, 5.59, 27.01], [4.04, 5.85, 44.98], [3.09, 7.81, 44.85], [-0.08, 5.63, 44.85], [4.89, 8.45, 43.39], [1.5, 6.72, 43.39], [2.36, 4.99, 42.01], [0.65, 8.45, 42.01], [-1.03, 7.59, 40.64], [2.36, 9.32, 40.65], [3.2, 7.59, 39.29], [-0.19, 5.85, 39.29], [-0.19, 10.18, 37.92], [1.51, 6.72, 37.92], [2.35, 4.99, 36.57], [0.66, 8.45, 36.57], [4.05, 5.85, 35.19], [2.35, 9.32, 35.19], [3.2, 7.59, 33.84], [-0.19, 5.85, 33.84], [-0.16, 10.12, 32.51], [1.54, 6.68, 32.45], [2.4, 4.95, 31.06], [0.72, 8.45, 31.13], [-1.0, 7.56, 29.83], [0.66, 4.02, 29.74], [3.32, 7.65, 28.29], [-0.54, 5.62, 28.51], [1.33, 6.69, 27.92]], "largest_force_eV_per_A": 0.131}, "notes_on_the_results": {"warnings": ["The slab of As₂O₅ carries a field, by which its levels are put 0.17 eV lower at the interface than in its middle. The values are less sure for that.", "As₂O₅'s bare levels, and so the dipole, are those of its partly filled plane, and may be far from a real surface's. So may the line-up, where the crystals hardly bond.", "GaP's bare levels, and so the dipole, are those of its partly filled plane, and may be far from a real surface's. So may the line-up, where the crystals hardly bond.", "In r²SCAN's narrower gaps the two crystals' bands overlap, so charge that passes between them may make the offsets too small.", "The joined cell has rearranged, moving an atom of O in As₂O₅ by 2.0 Å and an atom of Ga in GaP by 2.3 Å, and another search could end elsewhere."]}, "run_times": ["structure search with the learned potential PET-MAD and D3 (364 atoms): 2,687 s on 16 vCPUs (Intel Xeon).", "r²SCAN+rVV10 potentials and edges of a bulk crystal in our DFT code, 2 runs (2 to 28 atoms): 3 to 23 s each on 16 vCPUs (AMD EPYC, Intel Xeon).", "HSE06 band edges of a bulk crystal in our DFT code (28 atoms): 14 s on 60 vCPUs (AMD EPYC).", "HSE06 band edges of a bulk crystal in our DFT code (2 atoms): 8 s on 16 vCPUs (Intel Xeon).", "r²SCAN+rVV10 relaxation of a slab in our DFT code, 9 runs (140 to 364 atoms): 95 to 4,517 s each on 16 vCPUs (AMD EPYC, Intel Xeon).", "r²SCAN+rVV10 single point of a slab in our DFT code, 7 runs (140 to 364 atoms): 55 to 674 s each on 16 vCPUs (AMD EPYC, Intel Xeon)."]}